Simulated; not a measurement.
{"material": "P6₃mc ZnO(10-10) on I4/mmm OsAl₂(001)", "family": "junctions of semiconductors and insulators", "design": {"substrate": "OsAl2", "film": "ZnO", "fit": 1}, "method": "One abrupt interface between two stoichiometric slabs in vacuum, at 0 K, with the film strained to the substrate. Indices are on the axes of each space group's standard setting. Each crystal was relaxed beforehand in r²SCAN+rVV10 in VASP. The learned potential PET-MAD ranked its faces and endings, and with D3 chose the arrangement, and but for magnetic metals and some other magnets set the film's thinning and inner displacements and each slab's far face, which DFT holds as they are. r²SCAN+rVV10 in our DFT code (PAW, 480 eV, dipole correction) relaxed up to 6 Å on each side of the interface, and the same atoms of each slab alone, for up to three pairs of endings. The values are those of the pair with the highest work of separation less the cost of its two cuts, which is the potential's less what the bare slabs gain in DFT. Band edges are those of the unstrained bulk crystals in HSE06, plus any spin–orbit shift from r²SCAN in VASP, lined up by the atoms' potentials in each slab's middle, and followed to the interface along any field there.", "check_against_measurements": {"summary": "The valence offsets were compared with published measurements on 103 pairs, whatever face was measured, and the conduction offsets on 40, many of them derived from measured gaps. They were 0.91 and 0.93 eV off (root mean square). Half of the valence offsets were within 0.38 eV, but 19 missed by over 1 eV, and the worst by 3.9 eV. Sorted afterwards, those with a face that is said to be made neutral by a partly filled plane, or with a warning of a field, did no better than predicting no change, and those with a gap of over 6 eV were about 1.2 eV off. The work and the dipole are unchecked. About a fifth of the library was added after this comparison: most of its magnets, ordered alloys and semimetals, every crystal of over 24 atoms, and those with Pr, Nd or a noble gas.", "properties": {"valence offset": {"bar": "missed, with a mean error in a change of 0.92 eV, against a bar of 0.35 and 1.76 for predicting no change", "least_change_taken_as_resolved": "0.95 eV"}, "conduction offset": {"bar": "missed, with a mean error in a change of 0.70 eV, against a bar of 0.35 and 1.42 for predicting no change", "least_change_taken_as_resolved": "0.95 eV"}}}, "known_limit": "Our DFT code often warns that a k-mesh, which is shifted off Γ, lacks the crystal's symmetry. For 107 bulk crystals with that warning, the HSE06 gaps were within 0.1 eV of VASP's. Its effect on the slabs is untested.", "warnings": ["Nothing tests how far the two crystals would react in time, or whether this interface could be grown. Other faces, endings or oxygen contents can give very different values."], "caution": "Some of these results are doubtful; see the notes after them.", "substrate": {"formula": "OsAl2", "space_group": "I4/mmm", "lattice_lengths_A": [3.149, 3.149, 8.285], "face": "(001)", "cells_in_the_ending": 1, "outer_planes_before_relaxing": "Al, Os at 1.3 Å, Al at 2.7 Å", "on_the_relaxed_bare_face": "each element's outermost atom lies at a depth of 0.0 Å for Al and 1.3 Å for Os", "hse06_gap_eV": 1.03, "r2scan_rvv10_gap_without_spin_orbit_coupling_eV": 0.5, "spin_orbit_coupling_included": true, "bare_ionisation_energy_eV": 3.91, "bare_electron_affinity_eV": 2.87}, "film": {"formula": "ZnO", "space_group": "P6_3mc", "lattice_lengths_A": [3.232, 3.232, 5.202], "face": "(10-10)", "cells_in_the_ending": 1, "outer_planes_before_relaxing": "ZnO, ZnO at 0.9 Å, ZnO at 2.8 Å", "on_the_relaxed_bare_face": "each element's outermost atom lies at a depth of 0.0 Å for O and 0.3 Å for Zn", "note": "The lattice lengths are the unstrained crystal's, and the bare levels the strained film's.", "hse06_gap_eV": 2.52, "r2scan_rvv10_gap_without_spin_orbit_coupling_eV": 1.19, "spin_orbit_coupling_included": true, "bare_ionisation_energy_eV": 7.16, "bare_electron_affinity_eV": 4.63}, "fit": "3 cells of ZnO(10-10) on 5 of OsAl₂(001), with [1-210] along [010], in 49.6 Å² and 186 atoms; the film is strained by +0.9% and −2.6% in the plane and +1.2% along its normal", "values": {"valence_offset_eV": -2.03, "conduction_offset_eV": -0.54, "work_of_separation_J_per_m2": 2.42, "shortest_distance_across_A": 1.82, "interface_dipole_eV": 1.22, "alignment": "staggered (type II), with the lower conduction edge in ZnO and the higher valence edge in OsAl₂"}, "standard_errors": {"valence_offset_eV": 0.2, "conduction_offset_eV": 0.2, "interface_dipole_eV": 0.2}, "definitions": {"valence_offset_eV": "The film's valence edge less the substrate's.", "conduction_offset_eV": "The film's conduction edge less the substrate's.", "work_of_separation_J_per_m2": "The energy to part the interface into two relaxed slabs, with the film still strained.", "shortest_distance_across_A": "The shortest distance between an atom of the substrate and one of the film.", "interface_dipole_eV": "How far joining raises the film's levels against the substrate's, from where a common vacuum level puts them.", "standard_errors": "Rough allowances for tied endings, a field in a slab, charge in r²SCAN's bands or a semimetal's gap on the k-mesh. They aren't statistical, and leave out the method's own error."}, "search": ["the learned potential PET-MAD, with D3's dispersion, relaxed 32 placings, and has a work of separation of 2.42 J/m² for this one", "OsAl₂ ends, before relaxing and in one cell of its face, in Al, Os at 1.3 Å, Al at 2.7 Å", "ZnO ends, before relaxing and in one cell of its face, in ZnO, ZnO at 0.9 Å, ZnO at 2.8 Å"], "other_endings": [], "bonding": "shortest distance across 1.82 Å (O–Al, the film's atom first); contacts within 1.17 times their covalent radii and 0.7 Å of both atoms' shortest: O–Al 6.1 per nm² at 1.82–1.84 Å, Zn–Al 6.1 per nm² at 2.37–2.51 Å", "structure": {"cell_A": [[3.149, 0.0, 0.0], [0.0, 15.746, 0.0], [0.0, 0.0, 60.48]], "symbols": "Al Os Al Al Os Al Al Os Al Al Os Al Al Os Al Al Os Al Al Os Al Al Os Al Al Os Al Al Os Al Al Os Al Al Os Al Al Os Al Al Os Al Al Os Al Al Os Al Al Os Al Al Os Al Al Os Al Al Os Al Al Os Al Al Os Al Al Os Al Al Os Al Al Os Al Al Os Al Al Os Al Al Os Al Al Os Al Al Os Al Zn O Zn O Zn O Zn O Zn O Zn O Zn O Zn O Zn O Zn O Zn O Zn O Zn O Zn O Zn O Zn O Zn O Zn O Zn O Zn O Zn O Zn O Zn O Zn O Zn O Zn O Zn O Zn O Zn O Zn O Zn O Zn O Zn O Zn O Zn O Zn O Zn O Zn O Zn O Zn O Zn O Zn O Zn O Zn O Zn O Zn O Zn O Zn O", "substrate_atoms": 90, "positions_from_the_learned_potential_A": [[0.01, 0.0, 7.17], [1.58, 1.57, 8.49], [0.0, 0.0, 9.81], [1.58, 1.58, 11.29], [0.0, 0.0, 12.59], [1.57, 1.57, 13.93], [0.0, 0.0, 15.4], [1.57, 1.57, 16.73], [0.0, 0.0, 18.07], [1.57, 1.57, 19.54], [0.0, 0.0, 20.88], [1.57, 1.57, 22.21], [0.0, 0.0, 23.68], [1.57, 1.57, 25.02], [3.15, 0.01, 26.31], [1.57, 1.57, 27.76], [3.15, 0.04, 29.01], [1.58, 1.62, 30.56], [0.01, 3.15, 7.17], [1.58, 4.72, 8.49], [0.0, 3.15, 9.81], [1.58, 4.72, 11.29], [0.0, 3.15, 12.59], [1.57, 4.72, 13.93], [0.0, 3.15, 15.4], [1.57, 4.72, 16.73], [0.0, 3.15, 18.07], [1.57, 4.72, 19.54], [0.0, 3.15, 20.88], [1.57, 4.72, 22.21], [0.0, 3.15, 23.68], [1.57, 4.72, 25.02], [3.15, 3.15, 26.31], [1.57, 4.71, 27.75], [3.15, 3.1, 29.0], [1.57, 4.6, 30.34], [0.01, 6.3, 7.17], [1.58, 7.87, 8.49], [0.0, 6.3, 9.81], [1.58, 7.87, 11.29], [0.0, 6.3, 12.59], [1.57, 7.87, 13.93], [0.0, 6.3, 15.4], [1.57, 7.87, 16.73], [0.0, 6.3, 18.07], [1.57, 7.87, 19.54], [0.0, 6.3, 20.88], [1.57, 7.87, 22.21], [0.0, 6.3, 23.68], [1.57, 7.87, 25.02], [3.15, 6.37, 26.39], [1.57, 7.99, 28.07], [3.15, 6.26, 29.06], [1.57, 7.43, 30.75], [0.01, 9.45, 7.17], [1.58, 11.02, 8.49], [0.0, 9.45, 9.81], [1.58, 11.02, 11.29], [0.0, 9.45, 12.59], [1.57, 11.02, 13.93], [0.0, 9.45, 15.4], [1.57, 11.02, 16.73], [0.0, 9.45, 18.07], [1.57, 11.02, 19.54], [0.0, 9.45, 20.88], [1.57, 11.02, 22.21], [0.0, 9.45, 23.68], [1.57, 11.02, 25.02], [0.0, 9.44, 26.34], [1.57, 10.9, 28.04], [3.14, 9.45, 29.56], [1.58, 11.5, 30.68], [0.01, 12.6, 7.17], [1.58, 14.17, 8.49], [0.0, 12.6, 9.81], [1.58, 14.17, 11.29], [0.0, 12.6, 12.59], [1.57, 14.17, 13.93], [0.0, 12.6, 15.4], [1.57, 14.17, 16.73], [0.0, 12.6, 18.07], [1.57, 14.17, 19.54], [0.0, 12.6, 20.88], [1.57, 14.17, 22.21], [0.0, 12.6, 23.68], [1.57, 14.17, 25.02], [3.15, 12.53, 26.38], [1.57, 14.19, 27.75], [3.15, 12.65, 29.05], [1.57, 14.25, 30.35], [1.58, 12.79, 52.97], [1.58, 9.34, 53.31], [0.0, 9.98, 52.45], [0.0, 11.93, 52.31], [0.0, 12.61, 50.43], [0.0, 9.31, 50.51], [1.58, 9.94, 49.54], [1.58, 11.92, 49.5], [1.58, 12.59, 47.67], [1.58, 9.31, 47.67], [0.0, 9.96, 46.69], [0.0, 11.94, 46.69], [0.0, 12.59, 44.84], [0.0, 9.31, 44.84], [1.58, 9.96, 43.86], [1.58, 11.94, 43.86], [1.58, 12.59, 42.0], [1.58, 9.31, 42.01], [0.0, 9.96, 41.03], [0.0, 11.94, 41.02], [0.0, 12.59, 39.17], [0.0, 9.31, 39.18], [1.58, 9.96, 38.2], [1.58, 11.94, 38.19], [1.58, 12.57, 36.34], [1.58, 9.34, 36.32], [0.0, 10.0, 35.34], [0.0, 11.96, 35.31], [0.0, 12.52, 33.42], [0.01, 9.32, 33.5], [1.58, 9.65, 32.35], [1.58, 11.74, 32.47], [1.58, 7.54, 52.97], [1.58, 4.09, 53.31], [0.0, 4.73, 52.45], [0.0, 6.68, 52.31], [0.0, 7.36, 50.43], [0.0, 4.06, 50.51], [1.58, 4.7, 49.54], [1.58, 6.67, 49.5], [1.58, 7.34, 47.67], [1.58, 4.07, 47.67], [0.0, 4.71, 46.69], [0.0, 6.69, 46.69], [0.0, 7.34, 44.84], [0.0, 4.07, 44.84], [1.58, 4.71, 43.86], [1.58, 6.69, 43.86], [1.58, 7.34, 42.0], [1.58, 4.07, 42.01], [0.0, 4.71, 41.03], [0.0, 6.69, 41.02], [0.0, 7.34, 39.17], [0.0, 4.07, 39.18], [1.58, 4.71, 38.2], [1.58, 6.69, 38.19], [1.58, 7.38, 36.38], [1.57, 4.01, 36.38], [3.15, 4.72, 35.52], [0.0, 6.69, 35.41], [0.0, 7.38, 33.62], [3.15, 4.12, 33.67], [1.57, 4.78, 32.72], [1.58, 6.92, 32.52], [1.58, 2.3, 52.97], [1.58, 14.59, 53.31], [0.0, 15.22, 52.45], [0.0, 1.44, 52.31], [0.0, 2.11, 50.43], [0.0, 14.56, 50.51], [1.58, 15.19, 49.54], [1.58, 1.43, 49.5], [1.58, 2.09, 47.67], [1.58, 14.56, 47.67], [0.0, 15.21, 46.69], [0.0, 1.44, 46.69], [0.0, 2.09, 44.84], [0.0, 14.56, 44.84], [1.58, 15.21, 43.86], [1.58, 1.44, 43.86], [1.58, 2.09, 42.0], [1.58, 14.56, 42.01], [0.0, 15.21, 41.03], [0.0, 1.44, 41.02], [0.0, 2.09, 39.17], [0.0, 14.56, 39.18], [1.58, 15.21, 38.2], [1.58, 1.44, 38.19], [1.58, 2.04, 36.33], [1.58, 14.55, 36.36], [3.15, 15.2, 35.42], [0.0, 1.43, 35.28], [3.15, 2.15, 33.45], [3.15, 14.51, 33.58], [1.57, 15.16, 32.61], [1.57, 1.49, 32.39]], "relaxed_positions_A": [[0.01, 0.0, 7.17], [1.58, 1.57, 8.49], [0.0, 0.0, 9.81], [1.58, 1.58, 11.29], [0.0, 0.0, 12.59], [1.57, 1.57, 13.93], [0.0, 0.0, 15.4], [1.57, 1.57, 16.73], [0.0, 0.0, 18.07], [1.57, 1.57, 19.54], [0.0, 0.0, 20.88], [1.57, 1.57, 22.21], [0.0, 0.0, 23.68], [1.57, 1.57, 25.02], [3.15, 0.01, 26.34], [1.57, 1.56, 27.79], [3.15, 0.04, 29.04], [1.57, 1.63, 30.6], [0.01, 3.15, 7.17], [1.58, 4.72, 8.49], [0.0, 3.15, 9.81], [1.58, 4.72, 11.29], [0.0, 3.15, 12.59], [1.57, 4.72, 13.93], [0.0, 3.15, 15.4], [1.57, 4.72, 16.73], [0.0, 3.15, 18.07], [1.57, 4.72, 19.54], [0.0, 3.15, 20.88], [1.57, 4.72, 22.21], [0.0, 3.15, 23.68], [1.57, 4.72, 25.02], [3.15, 3.14, 26.34], [1.57, 4.7, 27.77], [3.15, 3.08, 29.03], [1.57, 4.59, 30.37], [0.01, 6.3, 7.17], [1.58, 7.87, 8.49], [0.0, 6.3, 9.81], [1.58, 7.87, 11.29], [0.0, 6.3, 12.59], [1.57, 7.87, 13.93], [0.0, 6.3, 15.4], [1.57, 7.87, 16.73], [0.0, 6.3, 18.07], [1.57, 7.87, 19.54], [0.0, 6.3, 20.88], [1.57, 7.87, 22.21], [0.0, 6.3, 23.68], [1.57, 7.87, 25.02], [3.15, 6.37, 26.42], [1.57, 8.0, 28.07], [3.15, 6.27, 29.08], [1.58, 7.5, 30.77], [0.01, 9.45, 7.17], [1.58, 11.02, 8.49], [0.0, 9.45, 9.81], [1.58, 11.02, 11.29], [0.0, 9.45, 12.59], [1.57, 11.02, 13.93], [0.0, 9.45, 15.4], [1.57, 11.02, 16.73], [0.0, 9.45, 18.07], [1.57, 11.02, 19.54], [0.0, 9.45, 20.88], [1.57, 11.02, 22.21], [0.0, 9.45, 23.68], [1.57, 11.02, 25.02], [-0.0, 9.44, 26.36], [1.57, 10.89, 28.04], [3.15, 9.45, 29.58], [1.57, 11.44, 30.7], [0.01, 12.6, 7.17], [1.58, 14.17, 8.49], [0.0, 12.6, 9.81], [1.58, 14.17, 11.29], [0.0, 12.6, 12.59], [1.57, 14.17, 13.93], [0.0, 12.6, 15.4], [1.57, 14.17, 16.73], [0.0, 12.6, 18.07], [1.57, 14.17, 19.54], [0.0, 12.6, 20.88], [1.57, 14.17, 22.21], [0.0, 12.6, 23.68], [1.57, 14.17, 25.02], [3.15, 12.52, 26.41], [1.57, 14.19, 27.77], [3.15, 12.63, 29.06], [1.57, 14.22, 30.38], [1.57, 12.84, 53.0], [1.58, 9.38, 53.34], [0.0, 10.02, 52.49], [0.0, 11.98, 52.35], [0.0, 12.65, 50.46], [0.0, 9.36, 50.55], [1.58, 9.99, 49.58], [1.58, 11.97, 49.54], [1.58, 12.63, 47.7], [1.58, 9.36, 47.71], [0.0, 10.0, 46.73], [0.0, 11.98, 46.72], [0.0, 12.63, 44.87], [0.0, 9.36, 44.88], [1.58, 10.0, 43.9], [1.58, 11.98, 43.89], [1.58, 12.63, 42.04], [1.58, 9.36, 42.04], [0.0, 10.0, 41.06], [0.0, 11.98, 41.06], [0.0, 12.63, 39.21], [0.0, 9.36, 39.21], [1.58, 10.0, 38.23], [1.58, 11.98, 38.23], [1.58, 12.62, 36.36], [1.58, 9.38, 36.38], [0.0, 10.04, 35.4], [0.0, 12.0, 35.34], [0.0, 12.52, 33.43], [0.01, 9.34, 33.59], [1.58, 9.65, 32.45], [1.58, 11.72, 32.49], [1.57, 7.59, 53.0], [1.58, 4.14, 53.34], [0.0, 4.77, 52.49], [0.0, 6.73, 52.35], [0.0, 7.4, 50.46], [0.0, 4.11, 50.55], [1.58, 4.74, 49.58], [1.58, 6.72, 49.54], [1.58, 7.38, 47.7], [1.58, 4.11, 47.71], [0.0, 4.75, 46.73], [0.0, 6.73, 46.72], [0.0, 7.38, 44.87], [0.0, 4.11, 44.88], [1.58, 4.75, 43.9], [1.58, 6.73, 43.89], [1.58, 7.38, 42.04], [1.58, 4.11, 42.04], [0.0, 4.75, 41.06], [0.0, 6.73, 41.06], [0.0, 7.38, 39.21], [0.0, 4.11, 39.21], [1.58, 4.75, 38.23], [1.58, 6.73, 38.23], [1.58, 7.42, 36.41], [1.58, 4.04, 36.43], [3.15, 4.74, 35.54], [0.0, 6.71, 35.45], [0.0, 7.39, 33.65], [3.15, 4.16, 33.69], [1.58, 4.83, 32.73], [1.58, 6.99, 32.54], [1.57, 2.34, 53.0], [1.58, 14.63, 53.34], [0.0, 15.27, 52.49], [0.0, 1.48, 52.35], [0.0, 2.15, 50.46], [0.0, 14.6, 50.55], [1.58, 15.24, 49.58], [1.58, 1.47, 49.54], [1.58, 2.13, 47.7], [1.58, 14.61, 47.71], [0.0, 15.25, 46.73], [0.0, 1.48, 46.72], [0.0, 2.13, 44.87], [0.0, 14.61, 44.88], [1.58, 15.25, 43.9], [1.58, 1.48, 43.89], [1.58, 2.13, 42.04], [1.58, 14.61, 42.04], [0.0, 15.25, 41.06], [0.0, 1.48, 41.06], [0.0, 2.13, 39.21], [0.0, 14.61, 39.21], [1.58, 15.25, 38.23], [1.58, 1.48, 38.23], [1.58, 2.07, 36.35], [1.58, 14.6, 36.39], [3.15, 15.23, 35.42], [0.0, 1.46, 35.3], [3.15, 2.2, 33.47], [3.15, 14.52, 33.59], [1.58, 15.2, 32.62], [1.58, 1.5, 32.44]], "largest_force_eV_per_A": 0.028}, "notes_on_the_results": {"warnings": ["The slab of OsAl₂ carries a field, by which its levels are put 0.23 eV higher at the interface than in its middle. The values are less sure for that.", "Alone, the slab of OsAl₂ has states deep in its gap, as a face that isn't fully reconstructed does. Its bare levels, the dipole and the work may therefore be far from a real surface's, and so may the line-up where the crystals hardly bond.", "The slab of ZnO carries a field, by which its levels are put 0.12 eV lower at the interface than in its middle. The values are less sure for that.", "In r²SCAN's narrower gaps the two crystals' bands overlap, so charge that passes between them may make the offsets too small."]}, "run_times": ["structure search with the learned potential PET-MAD and D3 (186 atoms): 529 s on 16 vCPUs (AMD EPYC).", "r²SCAN+rVV10 potentials and edges of a bulk crystal in our DFT code, 2 runs (3 to 4 atoms): 3 to 4 s each on 16 vCPUs (AMD EPYC).", "HSE06 band edges of a bulk crystal in our DFT code, 2 runs (3 to 4 atoms): 5 to 13 s each on 16 vCPUs (AMD EPYC, Intel Xeon).", "r²SCAN+rVV10 relaxation of a slab in our DFT code, 3 runs (90 to 186 atoms): 52 to 944 s each on 16 vCPUs (AMD EPYC).", "r²SCAN+rVV10 single point of a slab in our DFT code, 3 runs (90 to 186 atoms): 58 to 366 s each on 16 vCPUs (AMD EPYC, Intel Xeon)."]}